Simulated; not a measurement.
{"formula": "Sc3MnGa5", "space_group": "Amm2", "property": "plasma frequency and Fermi velocity", "method": {"name": "r²SCAN", "program": "The DFT code and BoltzTraP2 26.3.1", "known_error": "In our tests on 28 metals, its plasma frequencies missed the measured ones by 13% in the median and were mostly too high, most of all in the magnets Fe and FeSn, at 1.7 and 2.6 times the measured."}, "notes": ["BoltzTraP2 interpolated the bands from 1312 irreducible k-points. The sums over the Fermi surface are at 300 K, without spin–orbit coupling, averaged over magnetic domains. The plasma frequency is Drude's, unscreened. All electrons are taken to have one mean free path λ, which isn't calculated. Correlations that make electrons heavier are left out.", "These are the figures of the magnetic order that is given, and can change much with that order.", "The remaining notes are on the crystal's structure and ground state.", "r²SCAN can give a metal moments that are too large, or that the real one lacks, and can choose the wrong order."], "caution": "The crystal's structure or ground state is in some doubt; see the notes after the results.", "structure": {"cell": {"a": 4.087, "b": 11.925, "c": 6.528}, "sites": [["Sc", "2a", 0, 0, 0], ["Sc", "4d", 0, 0.2105, 0.3575], ["Mn", "2b", 0.5, 0, 0.3305], ["Ga", "2a", 0, 0, 0.5594], ["Ga", "4e", 0.5, 0.1325, 0.6723], ["Ga", "4e", 0.5, 0.1582, 0.0668]], "relaxed_in": "r²SCAN", "starting_structure": "a guess, made by putting other elements into another crystal's structure, and relaxing or resizing it with learned potentials"}, "values": {"plasma_frequency_eV": 1.66, "rms_fermi_velocity_1e5_m_per_s": 1.78, "resistivity_times_mean_free_path_1e-16_ohm_m2": 35.7, "lowest_plasma_frequency_eV": 1.43, "highest_plasma_frequency_eV": 1.84, "resistivity_times_mean_free_path_along_best_axis_1e-16_ohm_m2": 31.0, "resistivity_times_mean_free_path_along_worst_axis_1e-16_ohm_m2": 43.2}, "ground_state": {"method": "r²SCAN", "program": "dft", "energy_above_hull_meV_per_atom": 19, "magnetic_order": "antiferromagnetic", "kind_of_order_is_decided_in_this_method": false}, "notes_on_the_results": {"notes": ["The plasma frequency is 1.84 eV along a, 1.69 along b and 1.43 along c, with a root mean square of 1.66. On their own k-mesh, these sums have 0.59 states per eV and atom at the Fermi level.", "The resistivity times λ is 31.0 × 10⁻¹⁶ Ω m² along a, 34.9 along b and 43.2 along c, with a harmonic mean of 35.7.", "The remaining notes are on the crystal's structure and ground state.", "The magnetic order is undecided, since the lowest states are too close to rank with confidence."]}, "run_times": {"this_property": ["r²SCAN single point with band energies, 8 runs (18 atoms, 320 k-points, spin-polarised): from 66 s (bands at 72 k-points) to 3.9 min (bands at 656 k-points) on 16 vCPUs (AMD EPYC), summing to 20 min.", "BoltzTraP2, band interpolation and Boltzmann transport, 4 runs (18 atoms, 20 bands): from 4 s (72 irreducible k-points) to 15 s (1,312 irreducible k-points) on 4 vCPUs (AMD EPYC), summing to 30 s.", "Together these used 5.2 vCPU-hours."]}}